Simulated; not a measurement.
{"material": "P-3m1 Ag₂F(10-10) on P6₃/mmc LiNbO₂(0001)", "family": "metals on semiconductors and insulators", "design": {"substrate": "LiNbO2", "film": "Ag2F", "fit": 1}, "method": "One abrupt interface between two stoichiometric slabs in vacuum, at 0 K, with the film strained to the substrate. Indices are on the axes of each space group's standard setting. Each crystal was relaxed beforehand in r²SCAN+rVV10 in VASP. The learned potential PET-MAD ranked its faces and endings, and with D3 chose the arrangement, and but for magnetic metals and some other magnets set the film's thinning and inner displacements and each slab's far face, which DFT holds as they are. r²SCAN+rVV10 in our DFT code (PAW, 480 eV, dipole correction) relaxed up to 6 Å on each side of the interface, and the same atoms of each slab alone, for up to three pairs of endings. The values are those of the pair with the highest work of separation less the cost of its two cuts, which is the potential's less what the bare slabs gain in DFT. Band edges are those of the unstrained bulk crystals in HSE06, plus any spin–orbit shift from r²SCAN in VASP, lined up by the atoms' potentials in each slab's middle, and followed to the interface along any field there.", "check_against_measurements": {"summary": "The barriers were compared with published measurements on 249 pairs, whatever face was measured and with a pair's two barriers related by its measured gap, and were 0.45 eV off for electrons and 0.53 for holes (root mean square), with the largest misses on wide gaps. Their differences between two substrates under one metal beat predicting none, though for electrons only narrowly without the gaps of over 5 eV, but those between two metals on one substrate didn't: they were 0.44 eV off against 0.38, though 70% of those measured at 0.2 eV or more had the right sign. The works were compared with those of 62 pairs, mostly from liquid drops on ceramics or glass and then raised by 28% (the median by which the solid metals' calculated surface energies exceed their liquids' measured surface tensions), and were 0.76 J/m² too high on average, most of all on nitrides, SiC and diamond, and their differences were worse than predicting none (1.04 against 0.54 J/m²). The dipole is unchecked. Where two metals' barriers were calculated to differ by 0.65 eV or more, the measured difference was typically a third of that, so a ranking of metals is the calculation's, and may not hold in real contacts. The 25 electron barriers that were calculated at 0.6 eV or less, with 1.5 eV or more for holes, were 0.5 eV too low on average. About a fifth of the library was added after this comparison: most of its magnets, ordered alloys and semimetals, every crystal of over 24 atoms, and those with Pr, Nd or a noble gas. Eleven electron barriers with those metals, seven of them Cr's, were then 0.77 eV off, or 0.43 without Cr on BN, which was 2.2 eV too low. Three more were stopped unfinished.", "properties": {"electron barrier": {"bar": "missed, with an error in a change of substrate of 0.63 eV, against a bar of 0.40 and 1.31 for predicting no change", "least_change_taken_as_resolved": "0.65 eV"}, "hole barrier": {"bar": "missed, with an error in a change of substrate of 0.80 eV, against a bar of 0.40 and 1.71 for predicting no change", "least_change_taken_as_resolved": "0.8 eV"}}, "failed": {"a barrier's change between two metals on one substrate": "an error of 0.44 eV, against a bar of 0.40 and 0.38 for predicting no change", "work of separation": "an error in a change of 1.04 J/m², against a bar of 0.45 and 0.54 for predicting no change"}}, "known_limit": "Against measurements of liquid metals on crystals with a gap, this method's works of separation did worse than predicting no change. They are those of ideal, clean faces, and can be many times the measured ones, above all on diamond, SiC and nitrides.", "warnings": ["Nothing tests how far the two crystals would react in time, or whether this interface could be grown. Other faces, endings or oxygen contents can give very different values."], "caution": "Some of these results are doubtful; see the notes after them.", "substrate": {"formula": "LiNbO2", "space_group": "P6_3/mmc", "lattice_lengths_A": [2.896, 2.896, 10.366], "face": "(0001)", "cells_in_the_ending": 2, "outer_planes_before_relaxing": "Li, O₂ at 1.3 Å, Nb₂ at 2.6 Å", "on_the_relaxed_bare_face": "each element's outermost atom lies at a depth of 0.0 Å for Li, 0.9 Å for O and 2.2 Å for Nb", "hse06_gap_eV": 2.36, "r2scan_rvv10_gap_without_spin_orbit_coupling_eV": 1.85, "spin_orbit_coupling_included": true, "bare_ionisation_energy_eV": 1.8, "bare_electron_affinity_eV": -0.56}, "film": {"formula": "Ag2F", "space_group": "P-3m1", "lattice_lengths_A": [2.97, 2.97, 5.714], "face": "(10-10)", "cells_in_the_ending": 1, "outer_planes_before_relaxing": "Ag, F at 0.9 Å, Ag at 1.7 Å, Ag at 2.6 Å", "on_the_relaxed_bare_face": "each element's outermost atom lies at a depth of 0.0 Å for F and 0.2 Å for Ag", "note": "The lattice lengths are the unstrained crystal's, and the bare levels the strained film's.", "bare_work_function_eV": 4.97}, "fit": "5 cells of Ag₂F(10-10) on 12 of LiNbO₂(0001), with [0001] along [2-1-10], in 87.2 Å² and 267 atoms; the film is strained by +1.4% and +1.4% in the plane and −1.6% along its normal", "values": {"electron_barrier_eV": 2.22, "hole_barrier_eV": 0.14, "work_of_separation_J_per_m2": 1.75, "shortest_distance_across_A": 1.8, "interface_dipole_eV": 3.31}, "standard_errors": {"electron_barrier_eV": 0.2, "hole_barrier_eV": 0.2, "interface_dipole_eV": 0.2}, "definitions": {"electron_barrier_eV": "The substrate's conduction edge less the Fermi level.", "hole_barrier_eV": "The Fermi level less the substrate's valence edge.", "work_of_separation_J_per_m2": "The energy to part the interface into two relaxed slabs, with the film still strained.", "shortest_distance_across_A": "The shortest distance between an atom of the substrate and one of the film.", "interface_dipole_eV": "How far joining raises the film's levels against the substrate's, from where a common vacuum level puts them.", "standard_errors": "Rough allowances for tied endings, a field in a slab, charge in r²SCAN's bands or a semimetal's gap on the k-mesh. They aren't statistical, and leave out the method's own error."}, "search": ["the learned potential PET-MAD, with D3's dispersion, relaxed 32 placings, and has a work of separation of 2.07 J/m² for this one", "LiNbO₂(0001) is made neutral by a partly filled outer plane, and ends, before relaxing and in 2 cells of its face, in Li, O₂ at 1.3 Å, Nb₂ at 2.6 Å", "Ag₂F ends, before relaxing and in one cell of its face, in Ag, F at 0.9 Å, Ag at 1.7 Å, Ag at 2.6 Å"], "other_endings": [], "bonding": "shortest distance across 1.80 Å (F–Li, the film's atom first); contacts within 1.17 times their covalent radii and 0.7 Å of both atoms' shortest: F–Li 12.6 per nm² at 1.80–2.11 Å, Ag–O 4.6 per nm² at 2.27–2.30 Å", "structure": {"cell_A": [[-2.896, 5.016, 0.0], [-13.033, -7.524, 0.0], [0.0, 0.0, 46.08]], "symbols": "Li O O Nb Nb O O Li Li O O Nb Nb O O Li Li O O Nb Nb O O Li Li O O Nb Nb O O Li Li O O Nb Nb O O Li Li O O Nb Nb O O Li Li O O Nb Nb O O Li Li O O Nb Nb O O Li Li O O Nb Nb O O Li Li O O Nb Nb O O Li Li O O Nb Nb O O Li Li O O Nb Nb O O Li Li O O Nb Nb O O Li Li O O Nb Nb O O Li Li O O Nb Nb O O Li Li O O Nb Nb O O Li Li O O Nb Nb O O Li Li O O Nb Nb O O Li Li O O Nb Nb O O Li Li O O Nb Nb O O Li Li O O Nb Nb O O Li Li O O Nb Nb O O Li Li O O Nb Nb O O Li Li O O Nb Nb O O Li Ag F Ag Ag F Ag Ag F Ag Ag F Ag Ag F Ag Ag F Ag Ag F Ag Ag F Ag Ag F Ag Ag F Ag Ag F Ag Ag F Ag Ag F Ag Ag F Ag Ag F Ag Ag F Ag Ag F Ag Ag F Ag Ag F Ag Ag F Ag Ag F Ag Ag F Ag Ag F Ag Ag F Ag Ag F Ag", "substrate_atoms": 192, "positions_from_the_learned_potential_A": [[-15.88, -2.49, 6.61], [-1.42, 0.85, 7.44], [-5.81, 3.33, 7.51], [-2.91, 1.67, 8.76], [-4.33, -0.83, 8.83], [-1.46, 0.83, 10.1], [-5.78, 3.35, 10.14], [-2.9, 5.01, 11.38], [-2.88, 0.01, 11.37], [-2.9, 1.67, 12.64], [-4.34, -0.84, 12.64], [-1.45, 0.84, 13.96], [-2.9, -1.67, 13.96], [-2.9, 1.67, 15.29], [-4.34, -0.84, 15.29], [0.0, 0.0, 16.56], [-2.9, 0.0, 16.56], [-1.45, 0.84, 17.82], [-2.9, -1.67, 17.82], [-2.9, 1.67, 19.15], [-4.34, -0.84, 19.15], [-1.45, 0.84, 20.47], [-2.9, -1.67, 20.47], [-0.0, -0.0, 21.76], [-2.9, 0.0, 21.76], [-2.9, 1.67, 23.01], [-4.34, -0.83, 23.0], [-1.45, 0.85, 24.34], [-5.79, 3.33, 24.31], [-2.91, 1.68, 25.64], [-4.31, -0.86, 25.62], [-2.87, -0.22, 26.88], [-7.2, 2.53, 6.61], [-5.76, -1.66, 7.44], [-10.16, 0.82, 7.51], [-7.25, -0.84, 8.76], [-8.68, -3.34, 8.83], [-5.8, -1.68, 10.1], [-10.12, 0.84, 10.14], [-7.24, 2.5, 11.38], [-7.23, -2.5, 11.37], [-7.24, -0.84, 12.64], [-8.69, -3.34, 12.64], [-5.79, -1.67, 13.96], [-7.24, -4.18, 13.96], [-7.24, -0.84, 15.29], [-8.69, -3.34, 15.29], [-4.34, -2.51, 16.56], [-7.24, -2.51, 16.56], [-5.79, -1.67, 17.82], [-7.24, -4.18, 17.82], [-7.24, -0.84, 19.15], [-8.69, -3.34, 19.15], [-5.79, -1.67, 20.47], [-7.24, -4.18, 20.47], [-4.36, -2.5, 21.75], [-7.24, -2.5, 21.76], [-7.24, -0.84, 22.99], [-8.69, -3.33, 22.98], [-5.8, -1.67, 24.34], [-7.25, -4.17, 24.31], [-7.25, -0.83, 25.59], [-8.69, -3.35, 25.57], [-9.31, 0.66, 27.17], [-11.54, 0.02, 6.61], [-10.11, -4.16, 7.44], [-14.5, -1.68, 7.51], [-11.59, -3.35, 8.76], [-13.02, -5.85, 8.83], [-10.15, -4.19, 10.1], [-14.46, -1.66, 10.14], [-11.58, -0.01, 11.38], [-11.57, -5.01, 11.37], [-11.58, -3.34, 12.64], [-13.03, -5.85, 12.64], [-10.14, -4.18, 13.96], [-11.58, -6.69, 13.96], [-11.58, -3.34, 15.29], [-13.03, -5.85, 15.29], [-11.58, 0.0, 16.56], [-11.58, -5.02, 16.56], [-10.14, -4.18, 17.82], [-11.58, -6.69, 17.82], [-11.58, -3.34, 19.15], [-13.03, -5.85, 19.15], [-10.14, -4.18, 20.47], [-11.58, -6.69, 20.47], [-8.69, -5.01, 21.75], [-11.59, -5.01, 21.76], [-11.59, -3.34, 22.98], [-13.04, -5.85, 23.0], [-10.14, -4.17, 24.32], [-11.58, -6.68, 24.32], [-11.58, -3.33, 25.57], [-13.02, -5.85, 25.58], [-14.52, -2.58, 27.32], [-14.44, -4.99, 6.61], [-2.87, 3.36, 7.44], [-4.36, 0.82, 7.51], [-4.35, 4.17, 8.76], [-5.78, 1.68, 8.83], [-2.91, 3.34, 10.1], [-4.33, 0.84, 10.14], [-1.45, 2.5, 11.38], [-4.33, 2.51, 11.37], [-4.34, 4.18, 12.64], [-5.79, 1.67, 12.64], [-2.9, 3.34, 13.96], [-4.34, 0.84, 13.96], [-4.34, 4.18, 15.29], [-5.79, 1.67, 15.29], [-1.45, 2.51, 16.56], [-4.34, 2.51, 16.56], [-2.9, 3.34, 17.82], [-4.34, 0.84, 17.82], [-4.34, 4.18, 19.15], [-5.79, 1.67, 19.15], [-2.9, 3.34, 20.47], [-4.34, 0.84, 20.47], [-14.47, -5.01, 21.76], [-4.35, 2.5, 21.76], [-1.45, -0.83, 22.99], [-5.78, 1.66, 22.98], [-2.89, 3.35, 24.33], [-4.35, 0.83, 24.35], [-1.45, -0.83, 25.6], [-5.81, 1.67, 25.58], [-3.79, 3.05, 27.11], [-5.75, 0.02, 6.61], [-7.21, 0.85, 7.44], [-8.71, -1.68, 7.51], [-8.7, 1.67, 8.76], [-10.12, -0.83, 8.83], [-7.25, 0.83, 10.1], [-8.67, -1.66, 10.14], [-5.79, -0.01, 11.38], [-8.68, 0.01, 11.37], [-8.69, 1.67, 12.64], [-10.14, -0.84, 12.64], [-7.24, 0.84, 13.96], [-8.69, -1.67, 13.96], [-8.69, 1.67, 15.29], [-10.14, -0.84, 15.29], [-5.79, 0.0, 16.56], [-8.69, -0.0, 16.56], [-7.24, 0.84, 17.82], [-8.69, -1.67, 17.82], [-8.69, 1.67, 19.15], [-10.14, -0.84, 19.15], [-7.24, 0.84, 20.47], [-8.69, -1.67, 20.47], [-5.79, 0.0, 21.76], [-8.69, -0.0, 21.76], [-5.79, -3.33, 22.99], [-10.13, -0.83, 22.98], [-7.24, 0.83, 24.32], [-8.69, -1.67, 24.33], [-5.8, -3.34, 25.58], [-10.15, -0.82, 25.56], [-7.1, 2.44, 26.95], [-10.09, -2.49, 6.61], [-11.55, -1.66, 7.44], [-13.05, -4.19, 7.51], [-13.04, -0.84, 8.76], [-14.47, -3.34, 8.83], [-11.6, -1.68, 10.1], [-13.02, -4.17, 10.14], [-10.14, -2.51, 11.38], [-13.02, -2.5, 11.37], [-13.03, -0.84, 12.64], [-14.48, -3.34, 12.64], [-11.58, -1.67, 13.96], [-13.03, -4.18, 13.96], [-13.03, -0.84, 15.29], [-14.48, -3.34, 15.29], [-10.14, -2.51, 16.56], [-13.03, -2.51, 16.56], [-11.58, -1.67, 17.82], [-13.03, -4.18, 17.82], [-13.03, -0.84, 19.15], [-14.48, -3.34, 19.15], [-11.58, -1.67, 20.47], [-13.03, -4.18, 20.47], [-10.13, -2.51, 21.75], [-13.04, -2.51, 21.75], [-10.14, -5.85, 22.98], [-14.49, -3.34, 22.99], [-11.58, -1.66, 24.3], [-13.03, -4.17, 24.33], [-10.12, -5.84, 25.56], [-14.48, -3.34, 25.57], [-11.92, -0.88, 27.18], [-11.55, -0.13, 39.31], [-11.97, -2.41, 39.47], [-9.96, -2.9, 38.35], [-7.67, -3.84, 37.06], [-10.92, -1.22, 36.6], [-11.46, -3.3, 35.55], [-9.04, -4.48, 34.67], [-12.37, -1.77, 33.82], [-10.2, -2.5, 32.98], [-7.81, -3.68, 32.19], [-11.1, -0.92, 31.14], [-11.5, -3.15, 30.45], [-9.2, -4.4, 29.7], [-7.8, 1.22, 28.11], [-9.31, -2.51, 27.78], [-14.16, -1.63, 39.31], [-14.57, -3.91, 39.47], [-12.56, -4.4, 38.35], [-10.28, -5.35, 37.06], [-13.53, -2.72, 36.6], [-14.07, -4.81, 35.55], [-11.64, -5.98, 34.67], [-14.98, -3.27, 33.82], [-12.81, -4.01, 32.98], [-10.41, -5.19, 32.19], [-13.72, -2.47, 31.12], [-14.1, -4.71, 30.42], [-11.73, -5.9, 29.69], [-10.5, -0.25, 28.21], [-11.62, -4.0, 27.82], [-3.73, 4.39, 39.31], [-4.15, 2.11, 39.47], [-2.14, 1.61, 38.35], [-12.88, -6.85, 37.06], [-3.1, 3.3, 36.6], [-3.64, 1.21, 35.55], [-1.22, 0.04, 34.67], [-4.55, 2.75, 33.82], [-2.36, 2.0, 33.0], [-12.98, -6.69, 32.19], [-3.27, 3.57, 31.2], [-3.58, 1.38, 30.45], [-1.28, 0.07, 29.67], [-13.05, -1.96, 28.15], [-13.93, -5.58, 27.8], [-6.34, 2.88, 39.31], [-6.75, 0.6, 39.47], [-4.74, 0.11, 38.35], [-2.46, -0.83, 37.06], [-5.71, 1.79, 36.6], [-6.25, -0.29, 35.55], [-3.82, -1.47, 34.67], [-7.16, 1.24, 33.82], [-4.98, 0.52, 32.97], [-2.56, -0.67, 32.17], [-5.91, 2.15, 30.95], [-6.38, -0.18, 30.53], [-4.03, -1.23, 29.69], [-2.63, 3.84, 28.21], [-5.07, 0.8, 28.21], [-8.94, 1.38, 39.31], [-9.36, -0.9, 39.47], [-7.35, -1.4, 38.35], [-5.06, -2.34, 37.06], [-8.31, 0.29, 36.6], [-8.86, -1.8, 35.55], [-6.43, -2.97, 34.67], [-9.76, -0.26, 33.82], [-7.6, -1.02, 33.0], [-5.16, -2.16, 32.21], [-8.53, 0.57, 31.17], [-8.88, -1.67, 30.38], [-6.51, -2.93, 29.73], [-5.52, 3.18, 27.82], [-6.99, -1.11, 27.89]], "relaxed_positions_A": [[-15.88, -2.49, 6.61], [-1.42, 0.85, 7.44], [-5.81, 3.33, 7.51], [-2.91, 1.67, 8.76], [-4.33, -0.83, 8.83], [-1.46, 0.83, 10.1], [-5.78, 3.35, 10.14], [-2.9, 5.01, 11.38], [-2.88, 0.01, 11.37], [-2.9, 1.67, 12.64], [-4.34, -0.84, 12.64], [-1.45, 0.84, 13.96], [-2.9, -1.67, 13.96], [-2.9, 1.67, 15.29], [-4.34, -0.84, 15.29], [0.0, 0.0, 16.56], [-2.9, 0.0, 16.56], [-1.45, 0.84, 17.82], [-2.9, -1.67, 17.82], [-2.9, 1.67, 19.15], [-4.34, -0.84, 19.15], [-1.45, 0.84, 20.47], [-2.9, -1.67, 20.47], [0.0, 0.0, 21.76], [-2.89, 0.0, 21.76], [-2.89, 1.67, 23.04], [-4.34, -0.83, 23.02], [-1.44, 0.84, 24.35], [-5.78, 3.34, 24.32], [-2.91, 1.67, 25.68], [-4.31, -0.87, 25.64], [-2.86, -0.18, 26.82], [-7.2, 2.53, 6.61], [-5.76, -1.66, 7.44], [-10.16, 0.82, 7.51], [-7.25, -0.84, 8.76], [-8.68, -3.34, 8.83], [-5.8, -1.68, 10.1], [-10.12, 0.84, 10.14], [-7.24, 2.5, 11.38], [-7.23, -2.5, 11.37], [-7.24, -0.84, 12.64], [-8.69, -3.34, 12.64], [-5.79, -1.67, 13.96], [-7.24, -4.18, 13.96], [-7.24, -0.84, 15.29], [-8.69, -3.34, 15.29], [-4.34, -2.51, 16.56], [-7.24, -2.51, 16.56], [-5.79, -1.67, 17.82], [-7.24, -4.18, 17.82], [-7.24, -0.84, 19.15], [-8.69, -3.34, 19.15], [-5.79, -1.67, 20.47], [-7.24, -4.18, 20.47], [-4.35, -2.51, 21.75], [-7.24, -2.5, 21.76], [-7.23, -0.84, 23.02], [-8.69, -3.33, 23.01], [-5.79, -1.67, 24.34], [-7.24, -4.17, 24.33], [-7.24, -0.82, 25.6], [-8.68, -3.33, 25.59], [-9.22, 0.5, 27.12], [-11.54, 0.02, 6.61], [-10.11, -4.16, 7.44], [-14.5, -1.68, 7.51], [-11.59, -3.35, 8.76], [-13.02, -5.85, 8.83], [-10.15, -4.19, 10.1], [-14.46, -1.66, 10.14], [-11.58, -0.01, 11.38], [-11.57, -5.01, 11.37], [-11.58, -3.34, 12.64], [-13.03, -5.85, 12.64], [-10.14, -4.18, 13.96], [-11.58, -6.69, 13.96], [-11.58, -3.34, 15.29], [-13.03, -5.85, 15.29], [-11.58, 0.0, 16.56], [-11.58, -5.02, 16.56], [-10.14, -4.18, 17.82], [-11.58, -6.69, 17.82], [-11.58, -3.34, 19.15], [-13.03, -5.85, 19.15], [-10.14, -4.18, 20.47], [-11.58, -6.69, 20.47], [-8.69, -5.01, 21.76], [-11.58, -5.01, 21.76], [-11.58, -3.34, 23.02], [-13.03, -5.84, 23.03], [-10.13, -4.18, 24.34], [-11.58, -6.68, 24.35], [-11.57, -3.33, 25.6], [-13.02, -5.85, 25.61], [-14.43, -2.56, 27.32], [-14.44, -4.99, 6.61], [-2.87, 3.36, 7.44], [-4.36, 0.82, 7.51], [-4.35, 4.17, 8.76], [-5.78, 1.68, 8.83], [-2.91, 3.34, 10.1], [-4.33, 0.84, 10.14], [-1.45, 2.5, 11.38], [-4.33, 2.51, 11.37], [-4.34, 4.18, 12.64], [-5.79, 1.67, 12.64], [-2.9, 3.34, 13.96], [-4.34, 0.84, 13.96], [-4.34, 4.18, 15.29], [-5.79, 1.67, 15.29], [-1.45, 2.51, 16.56], [-4.34, 2.51, 16.56], [-2.9, 3.34, 17.82], [-4.34, 0.84, 17.82], [-4.34, 4.18, 19.15], [-5.79, 1.67, 19.15], [-2.9, 3.34, 20.47], [-4.34, 0.84, 20.47], [-14.47, -5.01, 21.76], [-4.34, 2.5, 21.76], [-1.44, -0.83, 23.02], [-5.78, 1.66, 23.01], [-2.89, 3.35, 24.34], [-4.34, 0.83, 24.36], [-1.45, -0.83, 25.61], [-5.81, 1.67, 25.6], [-3.71, 3.11, 27.07], [-5.75, 0.02, 6.61], [-7.21, 0.85, 7.44], [-8.71, -1.68, 7.51], [-8.7, 1.67, 8.76], [-10.12, -0.83, 8.83], [-7.25, 0.83, 10.1], [-8.67, -1.66, 10.14], [-5.79, -0.01, 11.38], [-8.68, 0.01, 11.37], [-8.69, 1.67, 12.64], [-10.14, -0.84, 12.64], [-7.24, 0.84, 13.96], [-8.69, -1.67, 13.96], [-8.69, 1.67, 15.29], [-10.14, -0.84, 15.29], [-5.79, 0.0, 16.56], [-8.69, 0.0, 16.56], [-7.24, 0.84, 17.82], [-8.69, -1.67, 17.82], [-8.69, 1.67, 19.15], [-10.14, -0.84, 19.15], [-7.24, 0.84, 20.47], [-8.69, -1.67, 20.47], [-5.78, 0.0, 21.76], [-8.69, 0.0, 21.75], [-5.78, -3.33, 23.01], [-10.13, -0.83, 23.01], [-7.23, 0.83, 24.33], [-8.69, -1.66, 24.34], [-5.78, -3.34, 25.6], [-10.13, -0.81, 25.6], [-7.14, 2.44, 26.86], [-10.09, -2.49, 6.61], [-11.55, -1.66, 7.44], [-13.05, -4.19, 7.51], [-13.04, -0.84, 8.76], [-14.47, -3.34, 8.83], [-11.6, -1.68, 10.1], [-13.02, -4.17, 10.14], [-10.14, -2.51, 11.38], [-13.02, -2.5, 11.37], [-13.03, -0.84, 12.64], [-14.48, -3.34, 12.64], [-11.58, -1.67, 13.96], [-13.03, -4.18, 13.96], [-13.03, -0.84, 15.29], [-14.48, -3.34, 15.29], [-10.14, -2.51, 16.56], [-13.03, -2.51, 16.56], [-11.58, -1.67, 17.82], [-13.03, -4.18, 17.82], [-13.03, -0.84, 19.15], [-14.48, -3.34, 19.15], [-11.58, -1.67, 20.47], [-13.03, -4.18, 20.47], [-10.13, -2.51, 21.76], [-13.03, -2.51, 21.76], [-10.13, -5.85, 23.02], [-14.47, -3.34, 23.02], [-11.58, -1.66, 24.33], [-13.03, -4.17, 24.35], [-10.11, -5.84, 25.59], [-14.47, -3.34, 25.6], [-11.8, -0.97, 27.18], [-11.61, -0.17, 39.27], [-12.03, -2.44, 39.44], [-10.02, -2.94, 38.31], [-7.73, -3.88, 37.02], [-10.98, -1.25, 36.56], [-11.53, -3.34, 35.51], [-9.1, -4.52, 34.63], [-12.44, -1.8, 33.78], [-10.25, -2.54, 32.96], [-7.88, -3.7, 32.14], [-11.16, -0.94, 31.17], [-11.61, -3.2, 30.43], [-9.29, -4.44, 29.67], [-7.81, 1.31, 28.15], [-8.99, -2.57, 27.73], [-14.22, -1.67, 39.27], [-14.64, -3.95, 39.44], [-12.63, -4.44, 38.31], [-10.34, -5.39, 37.02], [-13.59, -2.76, 36.56], [-14.14, -4.85, 35.51], [-11.71, -6.02, 34.63], [-15.04, -3.31, 33.78], [-12.87, -4.05, 32.96], [-10.47, -5.21, 32.15], [-13.79, -2.5, 31.14], [-14.22, -4.74, 30.37], [-11.79, -5.89, 29.66], [-10.44, -0.28, 28.27], [-11.39, -3.95, 27.78], [-3.79, 4.35, 39.27], [-4.21, 2.07, 39.44], [-2.2, 1.58, 38.31], [-12.95, -6.89, 37.02], [-3.16, 3.26, 36.56], [-3.71, 1.17, 35.51], [-1.28, -0.0, 34.63], [-4.62, 2.71, 33.78], [-2.41, 1.96, 32.99], [-13.06, -6.7, 32.13], [-3.37, 3.58, 31.16], [-3.68, 1.3, 30.54], [-1.32, 0.13, 29.57], [-12.97, -1.98, 28.22], [-13.78, -5.47, 27.73], [-6.4, 2.84, 39.27], [-6.82, 0.57, 39.44], [-4.81, 0.07, 38.31], [-2.52, -0.87, 37.02], [-5.77, 1.76, 36.56], [-6.32, -0.33, 35.51], [-3.89, -1.51, 34.63], [-7.22, 1.21, 33.78], [-5.04, 0.45, 32.95], [-2.61, -0.72, 32.13], [-6.03, 2.18, 30.97], [-6.46, -0.21, 30.48], [-4.16, -1.24, 29.55], [-2.58, 3.89, 28.23], [-5.07, 0.98, 28.24], [-9.01, 1.34, 39.27], [-9.42, -0.94, 39.44], [-7.41, -1.43, 38.31], [-5.13, -2.38, 37.02], [-8.38, 0.25, 36.56], [-8.92, -1.84, 35.51], [-6.49, -3.01, 34.63], [-9.83, -0.3, 33.78], [-7.65, -1.05, 32.96], [-5.24, -2.2, 32.13], [-8.6, 0.59, 31.16], [-9.0, -1.7, 30.35], [-6.69, -2.96, 29.63], [-5.46, 3.25, 27.85], [-6.76, -1.03, 27.81]], "largest_force_eV_per_A": 0.03}, "notes_on_the_results": {"warnings": ["Alone, the slab of LiNbO₂ has states deep in its gap, as a face that isn't fully reconstructed does. Its bare levels, the dipole and the work may therefore be far from a real surface's, and so may the line-up where the crystals hardly bond.", "The Fermi level has reached r²SCAN's own valence band, whose carriers hold it back, so the barriers are less sure. The edges are read just behind the relaxed atoms.", "The joined cell has rearranged, moving an atom of Li in LiNbO₂ by 2.9 Å and an atom of F in Ag₂F by 2.8 Å, and another search could end elsewhere.", "The crystals have begun to react or mix, and the values include that. These atoms have lost at least half of their shortest bonds to their own crystal, and are bonded to the other: 1 Li of LiNbO₂ (from O to F)."]}, "run_times": ["structure search with the learned potential PET-MAD and D3 (267 atoms): 781 s on 16 vCPUs (AMD EPYC).", "r²SCAN+rVV10 potentials and edges of a bulk crystal in our DFT code (8 atoms): 8 s on 16 vCPUs (AMD EPYC).", "HSE06 band edges of a bulk crystal in our DFT code (8 atoms): 5 s on 16 vCPUs (AMD EPYC).", "r²SCAN+rVV10 relaxation of a slab in our DFT code, 2 runs (75 to 267 atoms): 161 to 1,319 s each on 16 vCPUs (AMD EPYC, Intel Xeon).", "r²SCAN+rVV10 single point of a slab in our DFT code (267 atoms): 408 s on 60 vCPUs (Intel Xeon).", "r²SCAN+rVV10 relaxation of a slab in our DFT code (192 atoms): 1,720 s on 16 vCPUs (Intel Xeon).", "r²SCAN+rVV10 single point of a slab in our DFT code (192 atoms): 450 s on 16 vCPUs (AMD EPYC).", "r²SCAN+rVV10 single point of a slab in our DFT code (75 atoms): 72 s on 16 vCPUs (AMD EPYC)."]}